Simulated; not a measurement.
{"series": "Ta clusters on TiN(111), with a full layer of F in the places of the next N", "what_changes": "the number of atoms", "about": "These values are gathered from the members' own records, and the series may have further members that aren't given here. A pair of members is compared in the methods that have both. The methods disagree on it if two put it in opposite orders, each by more than any stated margin, and it's otherwise too close to tell if one is within that margin. Signs are counted likewise. A percentage is null where the mean size is within the margin. Agreement between methods doesn't show that they're right.", "quantities": [{"quantity": "energy per atom over the bulk metal, in eV", "methods_and_checks": ["Slab DFT in our DFT code, on the lowest flat and heaped clusters that a search with learned potentials and DFT found. Each semilocal method relaxed those, and any hybrid's or VASP's values are single points. A positive binding is a gain. One that breaks or much stretches a bond of the slab counts as reacted, and is used only where no other was found, or where most clusters react. A cluster is heaped if an atom sits on top of others, or stands over 1.2 Å above one and clearly further from the slab, so an upright one counts. Any other is called flat, and can be tilted, puckered or even three-dimensional. Either may be a saddle. This method missed our own marks against measurements. In r²SCAN+rVV10, dimers' binding on metals had a median error of 47% (0.09 eV; always guessing the measured median gives 34%), too strong in 6 of 14, with the right sign in 10 of 11 changes over 0.1 eV. Lone atoms' binding, nearly all on metals, had a median error of 26% (0.53 eV; always guessing the measured median gives 15%), too strong in 21 of 26, with the right sign in 48 of 62 changes over 0.1 eV. Whether the flat cluster of six is the lower gave the observed wetting in 50 of 59 pairs, and wrongly said 'wets' in 9 and 'does not wet' in 0, while guessing that metals alone are wetted gets 50. No nitride, silica or passivated face was among these. The search can miss a form's lowest cluster, and the slab, its mesh or a sheet's cell can be too small. A search of twice the effort from another seed, on 25 random pairs whose surface mostly stays intact, ended over 0.1 eV lower for 8 of 129 structures and as much higher for 1 (by at most 1.2 eV, or 11% of that one's binding against free atoms). It found 6 forms that the first hadn't, and missed 3. With a denser mesh (and a metal one layer thicker) or a wider sheet, the binding per atom of 12 clusters of four against free atoms moved by at most 0.09 eV (2%). Heaped less flat moved by at most 0.11 eV (10% of its mean size), but for one case whose new search missed the lowest heap, by 2.0 eV."], "members": [{"member": "2 atoms", "note": "The surface reacts, and a lower structure may well have been missed.", "r²SCAN+rVV10": 3.07, "RPBE": 2.36, "PBEsol": 3.06}, {"member": "3 atoms", "note": "The surface reacts, and a lower structure may well have been missed.", "r²SCAN+rVV10": 2.54, "RPBE": 2.04, "PBEsol": 2.5}], "agreement": {"margin": 0.04, "all methods": {"on_each_member's_sign": {"agree": 2, "disagree": 0}, "on_each_pair's_order": {"agree": 1, "disagree": 0}}, "RPBE against r²SCAN+rVV10": {"on_each_member's_sign": {"agree": 2, "disagree": 0}, "on_each_pair's_order": {"agree": 1, "disagree": 0}, "mean_difference": -0.605, "mean_absolute_difference_as_percent_of_the_mean_size": 21.6, "mean_absolute_difference_in_changes_between_members_as_percent_of_their_mean_size": 39.6}, "PBEsol against r²SCAN+rVV10": {"on_each_member's_sign": {"agree": 2, "disagree": 0}, "on_each_pair's_order": {"agree": 1, "disagree": 0}, "mean_difference": -0.025, "mean_absolute_difference_as_percent_of_the_mean_size": 0.9, "mean_absolute_difference_in_changes_between_members_as_percent_of_their_mean_size": 5.7}}}]}